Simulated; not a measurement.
{"material": "Pm-3m LaAlO₃(110) on C2/c VS₄(010)", "family": "junctions of semiconductors and insulators", "design": {"substrate": "VS4", "film": "LaAlO3 Pm-3m", "fit": 1}, "method": "One abrupt interface between two stoichiometric slabs in vacuum, at 0 K, with the film strained to the substrate. Indices are on the axes of each space group's standard setting. Each crystal was relaxed beforehand in r²SCAN+rVV10 in VASP. The learned potential PET-MAD ranked its faces and endings, and with D3 chose the arrangement, and but for magnetic metals and some other magnets set the film's thinning and inner displacements and each slab's far face, which DFT holds as they are. r²SCAN+rVV10 in our DFT code (PAW, 480 eV, dipole correction) relaxed up to 6 Å on each side of the interface, and the same atoms of each slab alone, for up to three pairs of endings. The values are those of the pair with the highest work of separation less the cost of its two cuts, which is the potential's less what the bare slabs gain in DFT. Band edges are those of the unstrained bulk crystals in HSE06, plus any spin–orbit shift from r²SCAN in VASP, lined up by the atoms' potentials in each slab's middle, and followed to the interface along any field there.", "check_against_measurements": {"summary": "The valence offsets were compared with published measurements on 103 pairs, whatever face was measured, and the conduction offsets on 40, many of them derived from measured gaps. They were 0.91 and 0.93 eV off (root mean square). Half of the valence offsets were within 0.38 eV, but 19 missed by over 1 eV, and the worst by 3.9 eV. Sorted afterwards, those with a face that is said to be made neutral by a partly filled plane, or with a warning of a field, did no better than predicting no change, and those with a gap of over 6 eV were about 1.2 eV off. The work and the dipole are unchecked. About a fifth of the library was added after this comparison: most of its magnets, ordered alloys and semimetals, every crystal of over 24 atoms, and those with Pr, Nd or a noble gas.", "properties": {"valence offset": {"bar": "missed, with a mean error in a change of 0.92 eV, against a bar of 0.35 and 1.76 for predicting no change", "least_change_taken_as_resolved": "0.95 eV"}, "conduction offset": {"bar": "missed, with a mean error in a change of 0.70 eV, against a bar of 0.35 and 1.42 for predicting no change", "least_change_taken_as_resolved": "0.95 eV"}}}, "warnings": ["Nothing tests how far the two crystals would react in time, or whether this interface could be grown. Other faces, endings or oxygen contents can give very different values."], "caution": "Some of these results are doubtful; see the notes after them.", "substrate": {"formula": "VS4", "space_group": "C2/c", "lattice_lengths_A": [12.632, 10.431, 6.786], "face": "(010)", "cells_in_the_ending": 1, "outer_planes_before_relaxing": "S₂, S₄ at 0.9 Å, S₂ at 1.4 Å, V₄ at 1.9 Å", "on_the_relaxed_bare_face": "each element's outermost atom lies at a depth of 0.0 Å for S and 1.9 Å for V", "hse06_gap_eV": 1.56, "r2scan_rvv10_gap_without_spin_orbit_coupling_eV": 1.04, "spin_orbit_coupling_included": false, "bare_ionisation_energy_eV": 5.15, "bare_electron_affinity_eV": 3.6}, "film": {"formula": "LaAlO3", "space_group": "Pm-3m", "lattice_lengths_A": [3.775, 3.775, 3.775], "face": "(110)", "cells_in_the_ending": 1, "outer_planes_before_relaxing": "O, LaAlO at 1.3 Å, O₂ at 2.7 Å (the cut goes through a plane of O₂, and leaves it partly filled, with O)", "on_the_relaxed_bare_face": "each element's outermost atom lies at a depth of 0.0 Å for O, 1.0 Å for La and 1.1 Å for Al", "note": "The lattice lengths are the unstrained crystal's, and the bare levels the strained film's.", "hse06_gap_eV": 4.87, "r2scan_rvv10_gap_without_spin_orbit_coupling_eV": 4.0, "spin_orbit_coupling_included": true, "bare_ionisation_energy_eV": 7.54, "bare_electron_affinity_eV": 2.67}, "fit": "4 cells of LaAlO₃(110) on 1 of VS₄(010), with [1-11] along [001], in 79.6 Å² and 240 atoms; the film is strained by +3.8% and −4.9% in the plane and +0.9% along its normal", "values": {"valence_offset_eV": -2.08, "conduction_offset_eV": 1.23, "work_of_separation_J_per_m2": 0.36, "shortest_distance_across_A": 2.73, "interface_dipole_eV": 0.31, "alignment": "straddling (type I), with the lower conduction edge in VS₄ and the higher valence edge in VS₄"}, "standard_errors": {}, "definitions": {"valence_offset_eV": "The film's valence edge less the substrate's.", "conduction_offset_eV": "The film's conduction edge less the substrate's.", "work_of_separation_J_per_m2": "The energy to part the interface into two relaxed slabs, with the film still strained.", "shortest_distance_across_A": "The shortest distance between an atom of the substrate and one of the film.", "interface_dipole_eV": "How far joining raises the film's levels against the substrate's, from where a common vacuum level puts them."}, "search": ["the learned potential PET-MAD, with D3's dispersion, relaxed 32 placings, and has a work of separation of 0.43 J/m² for this one", "VS₄ ends, before relaxing and in one cell of its face, in S₂, S₄ at 0.9 Å, S₂ at 1.4 Å, V₄ at 1.9 Å", "LaAlO₃ ends, before relaxing and in one cell of its face, in O, LaAlO at 1.3 Å, O₂ at 2.7 Å (the cut goes through a plane of O₂, and leaves it partly filled, with O)"], "other_endings": [], "bonding": "shortest distance across 2.73 Å (O–S, the film's atom first); contacts within 1.17 times their covalent radii and 0.7 Å of both atoms' shortest: La–S 2.5 per nm² at 3.01–3.58 Å", "structure": {"cell_A": [[6.786, 0.0, 0.0], [2.114, 11.736, 0.0], [0.0, 0.0, 57.6]], "symbols": "S S S S S S S S V V V V S S S S S S S S S S S S S S S S V V V V S S S S S S S S S S S S S S S S V V V V S S S S S S S S S S S S S S S S V V V V S S S S S S S S S S S S S S S S V V V V S S S S S S S S O La Al O O O La Al O O O La Al O O O La Al O O O La Al O O O La Al O O O La Al O O O La Al O O O La Al O O O La Al O O O La Al O O O La Al O O O La Al O O O La Al O O O La Al O O O La Al O O O La Al O O O La Al O O O La Al O O O La Al O O O La Al O O O La Al O O O La Al O O O La Al O O O La Al O O O La Al O O O La Al O O O La Al O O", "substrate_atoms": 100, "positions_from_the_learned_potential_A": [[5.3, 2.98, 6.59], [6.99, 8.77, 6.59], [7.66, 5.46, 7.46], [4.63, 6.29, 7.47], [3.53, 0.15, 7.52], [8.77, 11.6, 7.51], [3.78, 3.26, 7.91], [1.73, 8.48, 7.9], [5.86, 4.3, 8.49], [6.44, 7.45, 8.48], [5.37, 1.59, 8.52], [6.93, 10.16, 8.51], [0.65, 2.62, 9.08], [4.87, 9.13, 9.08], [7.72, 5.72, 9.47], [4.58, 6.04, 9.48], [3.57, 0.41, 9.52], [8.73, 11.34, 9.52], [5.93, 2.93, 10.41], [6.38, 8.82, 10.41], [2.94, 8.84, 11.74], [2.57, 2.9, 11.74], [5.33, 11.35, 12.64], [0.17, 0.39, 12.64], [1.19, 6.03, 12.66], [4.32, 5.71, 12.66], [8.25, 9.13, 13.09], [4.05, 2.61, 13.09], [3.53, 10.15, 13.64], [1.98, 1.59, 13.64], [3.04, 7.45, 13.66], [2.47, 4.28, 13.66], [5.1, 8.48, 14.2], [7.19, 3.26, 14.2], [5.37, 11.58, 14.64], [0.13, 0.16, 14.64], [1.23, 6.26, 14.66], [4.28, 5.48, 14.66], [3.62, 8.76, 15.56], [1.88, 2.97, 15.56], [5.28, 2.97, 16.96], [7.02, 8.76, 16.96], [7.67, 5.48, 17.85], [4.62, 6.26, 17.85], [3.53, 0.16, 17.87], [8.77, 11.58, 17.87], [3.8, 3.26, 18.31], [1.71, 8.48, 18.31], [5.86, 4.28, 18.85], [6.43, 7.45, 18.85], [5.37, 1.59, 18.88], [6.92, 10.15, 18.88], [0.65, 2.61, 19.42], [4.85, 9.13, 19.42], [7.71, 5.71, 19.85], [4.58, 6.03, 19.85], [3.57, 0.39, 19.88], [8.73, 11.35, 19.88], [5.96, 2.9, 20.77], [6.33, 8.84, 20.77], [2.94, 8.84, 22.17], [2.57, 2.9, 22.17], [5.33, 11.35, 23.07], [0.17, 0.39, 23.07], [1.19, 6.03, 23.09], [4.32, 5.71, 23.09], [8.25, 9.13, 23.52], [4.05, 2.61, 23.52], [3.53, 10.15, 24.07], [1.98, 1.59, 24.07], [3.04, 7.45, 24.09], [2.47, 4.28, 24.09], [5.1, 8.48, 24.63], [7.19, 3.26, 24.63], [5.37, 11.58, 25.07], [0.13, 0.16, 25.07], [1.23, 6.26, 25.09], [4.28, 5.48, 25.09], [3.62, 8.76, 25.99], [1.88, 2.97, 25.99], [5.2, 2.82, 27.2], [6.79, 8.52, 27.4], [7.56, 5.32, 28.17], [4.49, 6.12, 28.45], [5.52, 11.61, 28.31], [8.65, 11.28, 28.09], [3.76, 3.04, 28.62], [1.61, 8.24, 28.62], [5.83, 4.05, 29.17], [6.38, 7.24, 29.35], [5.36, 1.34, 29.07], [6.87, 9.93, 29.28], [0.71, 2.36, 29.51], [4.85, 8.92, 30.13], [7.66, 5.42, 30.19], [4.64, 5.72, 30.44], [3.61, 0.3, 30.28], [8.76, 11.1, 30.11], [6.03, 2.52, 30.91], [6.55, 8.68, 31.25], [6.49, 4.75, 51.01], [6.19, 2.74, 50.03], [5.24, 5.62, 49.95], [3.84, 4.35, 50.17], [3.94, 6.44, 48.73], [6.17, 5.05, 48.5], [3.95, 4.28, 47.27], [7.37, 4.26, 47.29], [6.27, 2.78, 47.3], [6.26, 4.97, 45.9], [3.97, 6.45, 45.97], [1.69, 5.73, 44.6], [5.08, 5.73, 44.6], [3.97, 4.26, 44.6], [3.94, 6.46, 43.25], [6.22, 4.99, 43.25], [3.97, 4.26, 41.91], [2.8, 7.19, 41.91], [1.69, 5.73, 41.91], [6.22, 4.99, 40.56], [3.94, 6.46, 40.56], [1.69, 5.73, 39.22], [5.08, 5.73, 39.21], [3.97, 4.26, 39.21], [3.97, 6.44, 37.83], [6.26, 4.97, 37.93], [3.93, 4.28, 36.56], [2.81, 7.2, 36.51], [1.68, 5.73, 36.49], [6.11, 4.98, 35.35], [3.91, 6.44, 35.07], [1.63, 5.69, 33.77], [5.22, 5.61, 33.9], [3.81, 4.36, 33.64], [6.46, 4.78, 32.82], [1.93, 7.68, 51.01], [1.63, 5.68, 50.03], [7.47, 8.55, 49.95], [6.06, 7.29, 50.17], [6.16, 9.38, 48.73], [1.61, 7.98, 48.5], [6.17, 7.21, 47.27], [2.81, 7.19, 47.29], [1.71, 5.71, 47.3], [1.7, 7.9, 45.9], [6.2, 9.38, 45.97], [3.91, 8.66, 44.6], [7.3, 8.66, 44.6], [6.19, 7.19, 44.6], [6.16, 9.39, 43.25], [1.66, 7.93, 43.25], [6.19, 7.19, 41.91], [5.02, 10.13, 41.91], [3.91, 8.66, 41.91], [1.66, 7.93, 40.56], [6.16, 9.4, 40.56], [3.91, 8.66, 39.22], [7.3, 8.66, 39.21], [6.19, 7.19, 39.21], [6.2, 9.38, 37.83], [1.7, 7.91, 37.91], [6.16, 7.21, 36.52], [5.03, 10.13, 36.51], [3.96, 8.64, 36.51], [1.64, 8.01, 35.3], [6.16, 9.41, 35.05], [3.85, 8.62, 33.72], [7.45, 8.58, 33.87], [6.11, 7.23, 33.81], [1.89, 7.72, 32.76], [4.15, 10.62, 51.01], [3.85, 8.61, 50.03], [2.91, 11.49, 49.95], [8.29, 10.22, 50.17], [6.27, 0.57, 48.73], [3.83, 10.92, 48.5], [8.4, 10.15, 47.27], [5.03, 10.12, 47.29], [3.93, 8.65, 47.3], [3.92, 10.84, 45.9], [6.31, 0.58, 45.97], [6.14, 11.6, 44.6], [2.74, 11.6, 44.6], [8.42, 10.13, 44.6], [6.27, 0.59, 43.25], [3.88, 10.86, 43.25], [8.42, 10.13, 41.91], [5.13, 1.33, 41.91], [6.14, 11.6, 41.91], [3.88, 10.86, 40.56], [6.28, 0.59, 40.56], [6.14, 11.6, 39.22], [2.74, 11.6, 39.21], [8.42, 10.13, 39.21], [6.3, 0.57, 37.85], [3.92, 10.84, 37.92], [8.4, 10.15, 36.55], [5.14, 1.32, 36.54], [6.16, 11.58, 36.51], [3.83, 10.92, 35.32], [6.27, 0.58, 35.1], [6.09, 11.54, 33.74], [2.9, 11.5, 33.87], [8.31, 10.24, 33.65], [4.12, 10.65, 32.8], [4.26, 1.82, 51.01], [6.08, 11.54, 50.03], [3.02, 2.68, 49.95], [1.61, 1.42, 50.17], [1.71, 3.51, 48.73], [3.94, 2.11, 48.5], [1.72, 1.34, 47.27], [5.14, 1.32, 47.29], [6.16, 11.58, 47.3], [4.03, 2.04, 45.9], [1.75, 3.52, 45.97], [6.25, 2.79, 44.6], [2.85, 2.79, 44.6], [1.74, 1.33, 44.6], [1.71, 3.53, 43.25], [4.0, 2.06, 43.25], [1.74, 1.33, 41.91], [7.36, 4.26, 41.91], [6.25, 2.79, 41.91], [3.99, 2.06, 40.56], [1.71, 3.53, 40.56], [6.25, 2.79, 39.22], [2.85, 2.79, 39.21], [1.74, 1.33, 39.21], [1.76, 3.53, 37.84], [4.03, 2.04, 37.92], [1.72, 1.34, 36.55], [7.36, 4.26, 36.54], [6.29, 2.76, 36.55], [3.95, 2.13, 35.32], [1.7, 3.52, 35.09], [6.2, 2.75, 33.89], [3.01, 2.69, 33.87], [1.61, 1.43, 33.67], [4.23, 1.84, 32.8]], "relaxed_positions_A": [[5.3, 2.98, 6.59], [6.99, 8.77, 6.59], [7.66, 5.46, 7.46], [4.63, 6.29, 7.47], [3.53, 0.15, 7.52], [8.77, 11.6, 7.51], [3.78, 3.26, 7.91], [1.73, 8.48, 7.9], [5.86, 4.3, 8.49], [6.44, 7.45, 8.48], [5.37, 1.59, 8.52], [6.93, 10.16, 8.51], [0.65, 2.62, 9.08], [4.87, 9.13, 9.08], [7.72, 5.72, 9.47], [4.58, 6.04, 9.48], [3.57, 0.41, 9.52], [8.73, 11.34, 9.52], [5.93, 2.93, 10.41], [6.38, 8.82, 10.41], [2.94, 8.84, 11.74], [2.57, 2.9, 11.74], [5.33, 11.35, 12.64], [0.17, 0.39, 12.64], [1.19, 6.03, 12.66], [4.32, 5.71, 12.66], [8.25, 9.13, 13.09], [4.05, 2.61, 13.09], [3.53, 10.15, 13.64], [1.98, 1.59, 13.64], [3.04, 7.45, 13.66], [2.47, 4.28, 13.66], [5.1, 8.48, 14.2], [7.19, 3.26, 14.2], [5.37, 11.58, 14.64], [0.13, 0.16, 14.64], [1.23, 6.26, 14.66], [4.28, 5.48, 14.66], [3.62, 8.76, 15.56], [1.88, 2.97, 15.56], [5.28, 2.97, 16.96], [7.02, 8.76, 16.96], [7.67, 5.48, 17.85], [4.62, 6.26, 17.85], [3.53, 0.16, 17.87], [8.77, 11.58, 17.87], [3.8, 3.26, 18.31], [1.71, 8.48, 18.31], [5.86, 4.28, 18.85], [6.43, 7.45, 18.85], [5.37, 1.59, 18.88], [6.92, 10.15, 18.88], [0.65, 2.61, 19.42], [4.85, 9.13, 19.42], [7.71, 5.71, 19.85], [4.58, 6.03, 19.85], [3.57, 0.39, 19.88], [8.73, 11.35, 19.88], [5.96, 2.9, 20.77], [6.33, 8.84, 20.77], [2.94, 8.84, 22.17], [2.57, 2.9, 22.17], [5.33, 11.35, 23.07], [0.17, 0.39, 23.07], [1.19, 6.03, 23.09], [4.32, 5.71, 23.09], [8.25, 9.13, 23.52], [4.05, 2.61, 23.52], [3.53, 10.15, 24.07], [1.98, 1.59, 24.07], [3.04, 7.45, 24.09], [2.47, 4.28, 24.09], [5.1, 8.48, 24.63], [7.19, 3.26, 24.63], [5.37, 11.58, 25.07], [0.13, 0.16, 25.07], [1.23, 6.26, 25.09], [4.28, 5.48, 25.09], [3.62, 8.76, 25.99], [1.88, 2.97, 25.99], [5.2, 2.81, 27.22], [6.86, 8.52, 27.4], [7.59, 5.33, 28.18], [4.52, 6.09, 28.41], [5.53, 11.63, 28.28], [8.66, 11.29, 28.09], [3.77, 3.04, 28.64], [1.64, 8.25, 28.67], [5.84, 4.05, 29.17], [6.39, 7.23, 29.33], [5.35, 1.33, 29.08], [6.88, 9.94, 29.27], [0.69, 2.36, 29.5], [4.85, 8.92, 30.05], [7.66, 5.41, 30.2], [4.63, 5.72, 30.4], [3.58, 0.28, 30.26], [8.77, 11.11, 30.1], [6.04, 2.51, 30.92], [6.52, 8.68, 31.22], [6.48, 4.76, 51.07], [6.18, 2.75, 50.09], [5.24, 5.63, 50.01], [3.83, 4.36, 50.23], [3.93, 6.45, 48.79], [6.16, 5.06, 48.56], [3.94, 4.29, 47.33], [7.36, 4.26, 47.35], [6.26, 2.79, 47.36], [6.25, 4.98, 45.96], [3.96, 6.46, 46.03], [1.68, 5.74, 44.66], [5.07, 5.74, 44.66], [3.96, 4.27, 44.66], [3.93, 6.47, 43.31], [6.21, 5.0, 43.31], [3.96, 4.27, 41.97], [2.79, 7.2, 41.97], [1.68, 5.74, 41.97], [6.21, 5.0, 40.62], [3.93, 6.47, 40.62], [1.68, 5.74, 39.28], [5.07, 5.74, 39.27], [3.96, 4.27, 39.27], [3.96, 6.45, 37.88], [6.26, 4.98, 37.98], [3.92, 4.29, 36.61], [2.79, 7.21, 36.55], [1.67, 5.74, 36.54], [6.1, 5.0, 35.4], [3.9, 6.46, 35.11], [1.63, 5.7, 33.81], [5.21, 5.62, 33.95], [3.81, 4.37, 33.69], [6.46, 4.8, 32.88], [1.92, 7.69, 51.07], [1.62, 5.69, 50.09], [7.46, 8.56, 50.01], [6.05, 7.3, 50.23], [6.15, 9.39, 48.79], [1.6, 7.99, 48.56], [6.16, 7.22, 47.33], [2.8, 7.2, 47.35], [1.7, 5.72, 47.36], [1.69, 7.91, 45.96], [6.19, 9.39, 46.03], [3.9, 8.67, 44.66], [7.3, 8.67, 44.66], [6.18, 7.2, 44.66], [6.15, 9.4, 43.31], [1.65, 7.94, 43.31], [6.18, 7.2, 41.97], [5.02, 10.14, 41.97], [3.9, 8.67, 41.97], [1.65, 7.94, 40.62], [6.16, 9.4, 40.62], [3.9, 8.67, 39.28], [7.3, 8.67, 39.27], [6.18, 7.2, 39.27], [6.2, 9.39, 37.88], [1.7, 7.92, 37.96], [6.16, 7.22, 36.57], [5.02, 10.13, 36.56], [3.95, 8.65, 36.56], [1.62, 8.01, 35.34], [6.15, 9.42, 35.1], [3.85, 8.62, 33.75], [7.45, 8.58, 33.91], [6.09, 7.24, 33.85], [1.88, 7.73, 32.8], [4.14, 10.63, 51.07], [3.84, 8.62, 50.09], [2.9, 11.5, 50.01], [8.28, 10.23, 50.23], [6.26, 0.58, 48.79], [3.82, 10.93, 48.56], [8.39, 10.16, 47.33], [5.02, 10.13, 47.35], [3.93, 8.65, 47.36], [3.91, 10.85, 45.96], [6.3, 0.59, 46.03], [6.13, 11.6, 44.66], [2.74, 11.6, 44.66], [8.41, 10.14, 44.66], [6.27, 0.6, 43.31], [3.88, 10.87, 43.31], [8.41, 10.14, 41.97], [5.13, 1.34, 41.97], [6.13, 11.61, 41.97], [3.87, 10.87, 40.62], [6.27, 0.6, 40.62], [6.13, 11.6, 39.28], [2.74, 11.6, 39.27], [8.41, 10.14, 39.27], [6.29, 0.58, 37.9], [3.92, 10.85, 37.97], [8.39, 10.15, 36.59], [5.13, 1.33, 36.58], [6.14, 11.59, 36.56], [3.81, 10.92, 35.37], [6.25, 0.59, 35.13], [6.08, 11.55, 33.78], [2.9, 11.51, 33.92], [8.3, 10.25, 33.7], [4.12, 10.66, 32.85], [4.26, 1.83, 51.07], [6.07, 11.55, 50.09], [3.01, 2.69, 50.01], [1.6, 1.43, 50.23], [1.7, 3.52, 48.79], [3.94, 2.12, 48.56], [1.71, 1.35, 47.33], [5.13, 1.33, 47.35], [6.15, 11.59, 47.36], [4.02, 2.05, 45.96], [1.74, 3.53, 46.03], [6.24, 2.8, 44.66], [2.85, 2.8, 44.66], [1.73, 1.34, 44.66], [1.7, 3.54, 43.31], [3.99, 2.07, 43.31], [1.73, 1.34, 41.97], [7.35, 4.27, 41.97], [6.24, 2.8, 41.97], [3.98, 2.07, 40.62], [1.71, 3.54, 40.62], [6.24, 2.8, 39.28], [2.85, 2.8, 39.27], [1.73, 1.34, 39.27], [1.75, 3.53, 37.89], [4.02, 2.05, 37.97], [1.72, 1.34, 36.6], [7.35, 4.27, 36.59], [6.29, 2.76, 36.6], [3.94, 2.14, 35.37], [1.69, 3.54, 35.13], [6.21, 2.76, 33.92], [3.0, 2.7, 33.92], [1.6, 1.43, 33.74], [4.22, 1.85, 32.84]], "largest_force_eV_per_A": 0.018}, "notes_on_the_results": {"warnings": ["LaAlO₃'s bare levels, and so the dipole, are those of its partly filled plane, and may be far from a real surface's. So may the line-up, where the crystals hardly bond."]}, "run_times": ["structure search with the learned potential PET-MAD and D3 (240 atoms): 872 s on 16 vCPUs (Intel Xeon).", "r²SCAN+rVV10 potentials and edges of a bulk crystal in our DFT code, 2 runs (5 to 20 atoms): 4 to 10 s each on 16 vCPUs (AMD EPYC).", "HSE06 band edges of a bulk crystal in our DFT code, 2 runs (5 to 20 atoms): 5 to 15 s each on 16 vCPUs (AMD EPYC).", "r²SCAN+rVV10 relaxation of a slab in our DFT code, 3 runs (100 to 240 atoms): 93 to 1,111 s each on 16 vCPUs (AMD EPYC).", "r²SCAN+rVV10 single point of a slab in our DFT code, 3 runs (100 to 240 atoms): 76 to 665 s each on 16 vCPUs (AMD EPYC, Intel Xeon)."]}